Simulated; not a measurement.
{"material": "Cc Cu₂GeS₃(010) on Fdd2 Ag₂O₃(010)", "family": "junctions of semiconductors and insulators", "design": {"substrate": "Ag2O3", "film": "Cu2GeS3", "fit": 1}, "method": "One abrupt interface between two stoichiometric slabs in vacuum, at 0 K, with the film strained to the substrate. Indices are on the axes of each space group's standard setting. Each crystal was relaxed beforehand in r²SCAN+rVV10 in VASP. The learned potential PET-MAD ranked its faces and endings, and with D3 chose the arrangement, and but for magnetic metals and some other magnets set the film's thinning and inner displacements and each slab's far face, which DFT holds as they are. r²SCAN+rVV10 in our DFT code (PAW, 480 eV, dipole correction) relaxed up to 6 Å on each side of the interface, and the same atoms of each slab alone, for up to three pairs of endings. The values are those of the pair with the highest work of separation less the cost of its two cuts, which is the potential's less what the bare slabs gain in DFT. Band edges are those of the unstrained bulk crystals in HSE06, plus any spin–orbit shift from r²SCAN in VASP, lined up by the atoms' potentials in each slab's middle, and followed to the interface along any field there.", "check_against_measurements": {"summary": "The valence offsets were compared with published measurements on 103 pairs, whatever face was measured, and the conduction offsets on 40, many of them derived from measured gaps. They were 0.91 and 0.93 eV off (root mean square). Half of the valence offsets were within 0.38 eV, but 19 missed by over 1 eV, and the worst by 3.9 eV. Sorted afterwards, those with a face that is said to be made neutral by a partly filled plane, or with a warning of a field, did no better than predicting no change, and those with a gap of over 6 eV were about 1.2 eV off. The work and the dipole are unchecked. About a fifth of the library was added after this comparison: most of its magnets, ordered alloys and semimetals, every crystal of over 24 atoms, and those with Pr, Nd or a noble gas.", "properties": {"valence offset": {"bar": "missed, with a mean error in a change of 0.92 eV, against a bar of 0.35 and 1.76 for predicting no change", "least_change_taken_as_resolved": "0.95 eV"}, "conduction offset": {"bar": "missed, with a mean error in a change of 0.70 eV, against a bar of 0.35 and 1.42 for predicting no change", "least_change_taken_as_resolved": "0.95 eV"}}}, "known_limit": "Our DFT code often warns that a k-mesh, which is shifted off Γ, lacks the crystal's symmetry. For 107 bulk crystals with that warning, the HSE06 gaps were within 0.1 eV of VASP's. Its effect on the slabs is untested.", "warnings": ["Nothing tests how far the two crystals would react in time, or whether this interface could be grown. Other faces, endings or oxygen contents can give very different values."], "caution": "Some of these results are doubtful; see the notes after them.", "substrate": {"formula": "Ag2O3", "space_group": "Fdd2", "lattice_lengths_A": [10.478, 12.9, 3.621], "face": "(010)", "cells_in_the_ending": 1, "outer_planes_before_relaxing": "O, Ag at 0.5 Å, O at 1.1 Å, Ag at 1.7 Å", "on_the_relaxed_bare_face": "each element's outermost atom lies at a depth of 0.0 Å for O and 0.5 Å for Ag", "hse06_gap_eV": 1.7, "r2scan_rvv10_gap_without_spin_orbit_coupling_eV": 0.71, "spin_orbit_coupling_included": true, "bare_ionisation_energy_eV": 7.61, "bare_electron_affinity_eV": 5.91}, "film": {"formula": "Cu2GeS3", "space_group": "Cc", "lattice_lengths_A": [6.401, 11.17, 6.419], "face": "(010)", "cells_in_the_ending": 1, "outer_planes_before_relaxing": "CuGeS₂, Cu₂S₂ at 1.9 Å", "on_the_relaxed_bare_face": "each element's outermost atom lies at a depth of 0.0 Å for S, 0.8 Å for Ge and 0.8 Å for Cu", "note": "The lattice lengths are the unstrained crystal's, and the bare levels the strained film's.", "hse06_gap_eV": 1.23, "r2scan_rvv10_gap_without_spin_orbit_coupling_eV": 0.46, "spin_orbit_coupling_included": true, "bare_ionisation_energy_eV": 5.77, "bare_electron_affinity_eV": 4.54}, "fit": "2 cells of Cu₂GeS₃(010) on 4 of Ag₂O₃(010), with [101] along [001], in 75.9 Å² and 236 atoms; the film is strained by +0.4% and −2.7% in the plane and +0.6% along its normal", "values": {"valence_offset_eV": 0.89, "conduction_offset_eV": 0.42, "work_of_separation_J_per_m2": 2.82, "shortest_distance_across_A": 1.52, "interface_dipole_eV": -0.95, "alignment": "staggered (type II), with the lower conduction edge in Ag₂O₃ and the higher valence edge in Cu₂GeS₃"}, "standard_errors": {}, "definitions": {"valence_offset_eV": "The film's valence edge less the substrate's.", "conduction_offset_eV": "The film's conduction edge less the substrate's.", "work_of_separation_J_per_m2": "The energy to part the interface into two relaxed slabs, with the film still strained.", "shortest_distance_across_A": "The shortest distance between an atom of the substrate and one of the film.", "interface_dipole_eV": "How far joining raises the film's levels against the substrate's, from where a common vacuum level puts them."}, "search": ["the learned potential PET-MAD, with D3's dispersion, relaxed 32 placings, and has a work of separation of 3.17 J/m² for this one", "Ag₂O₃ ends, before relaxing and in one cell of its face, in O, Ag at 0.5 Å, O at 1.1 Å, Ag at 1.7 Å", "Cu₂GeS₃ ends, before relaxing and in one cell of its face, in CuGeS₂, Cu₂S₂ at 1.9 Å"], "other_endings": [], "bonding": "shortest distance across 1.52 Å (S–O, the film's atom first); contacts within 1.17 times their covalent radii and 0.7 Å of both atoms' shortest: S–O 5.3 per nm² at 1.52–1.59 Å, Ge–O 2.6 per nm² at 1.73–1.74 Å, Cu–O 2.6 per nm² at 1.83–1.88 Å", "structure": {"cell_A": [[-7.242, 0.0, 0.0], [0.0, -10.478, 0.0], [0.0, 0.0, 57.6]], "symbols": "O Ag O Ag O O Ag O Ag O O Ag O Ag O O Ag O Ag O O Ag O Ag O O Ag O Ag O O Ag O Ag O O Ag O Ag O O Ag O Ag O O Ag O Ag O O Ag O Ag O O Ag O Ag O O Ag O Ag O O Ag O Ag O O Ag O Ag O O Ag O Ag O O Ag O Ag O O Ag O Ag O O Ag O Ag O O Ag O Ag O O Ag O Ag O O Ag O Ag O O Ag O Ag O O Ag O Ag O O Ag O Ag O O Ag O Ag O O Ag O Ag O O Ag O Ag O S S Cu Ge S Cu Cu S Ge Cu S S S S Cu Ge S Cu Cu S Ge Cu S S S S Cu Ge S Cu Cu S Ge Cu S S S S Cu Ge S Cu Cu S Ge Cu S S S S Cu Ge S Cu Cu S Ge Cu S S S S Cu Ge S Cu Cu S Ge Cu S S S S Cu Ge S Cu Cu S Ge Cu S S S S Cu Ge S Cu Cu S Ge Cu S S", "substrate_atoms": 140, "positions_from_the_learned_potential_A": [[-2.82, -2.61, 6.84], [-4.2, -1.3, 7.31], [-3.83, -5.21, 7.58], [-2.63, -3.8, 8.4], [-4.86, -2.46, 8.98], [-2.23, -5.06, 9.99], [-5.43, -1.25, 10.48], [-3.07, -2.62, 11.1], [-5.45, -4.02, 11.69], [-5.84, -0.18, 12.15], [-4.94, -2.8, 13.25], [-6.33, -1.38, 13.71], [-2.15, -5.24, 14.31], [-4.52, -3.86, 14.91], [-3.13, -2.44, 15.37], [-4.03, -5.06, 16.47], [-3.62, -1.24, 16.93], [-4.87, -2.62, 17.53], [-3.62, -4.0, 18.14], [-4.03, -0.18, 18.6], [-3.13, -2.8, 19.7], [-4.52, -1.38, 20.16], [-3.96, -5.24, 20.76], [-2.71, -3.86, 21.36], [-4.94, -2.44, 21.82], [-2.22, -5.06, 22.92], [-5.46, -1.23, 23.36], [-3.15, -2.61, 24.1], [-5.43, -4.03, 24.59], [-5.85, -0.25, 25.09], [-4.98, -3.06, 26.33], [-7.23, -1.64, 26.18], [-2.31, -5.89, 28.16], [-3.62, -4.44, 27.28], [-0.29, -3.99, 29.23], [-6.44, -2.61, 6.84], [-0.58, -1.3, 7.31], [-0.21, -5.21, 7.58], [-6.26, -3.8, 8.4], [-1.24, -2.46, 8.98], [-5.85, -5.06, 9.99], [-1.81, -1.25, 10.48], [-6.69, -2.62, 11.1], [-1.83, -4.02, 11.69], [-2.22, -0.18, 12.15], [-1.32, -2.8, 13.25], [-2.71, -1.38, 13.71], [-5.77, -5.24, 14.31], [-0.9, -3.86, 14.91], [-6.75, -2.44, 15.37], [-0.41, -5.06, 16.47], [-7.24, -1.24, 16.93], [-1.25, -2.62, 17.53], [-7.24, -4.0, 18.14], [-0.41, -0.18, 18.6], [-6.75, -2.8, 19.7], [-0.9, -1.38, 20.16], [-0.34, -5.24, 20.76], [-6.33, -3.86, 21.36], [-1.32, -2.44, 21.82], [-5.84, -5.06, 22.92], [-1.81, -1.23, 23.36], [-6.72, -2.63, 24.06], [-1.83, -4.05, 24.63], [-2.23, -0.29, 25.16], [-1.49, -3.22, 26.49], [-3.54, -1.7, 25.9], [-5.95, -5.97, 27.72], [-0.09, -4.56, 27.17], [-4.73, -4.04, 29.21], [-1.01, -7.85, 6.84], [-2.39, -6.54, 7.31], [-2.02, -10.45, 7.58], [-0.82, -9.04, 8.4], [-3.05, -7.7, 8.98], [-0.42, -10.3, 9.99], [-3.62, -6.48, 10.48], [-1.26, -7.86, 11.1], [-3.64, -9.26, 11.69], [-4.03, -5.42, 12.15], [-3.13, -8.04, 13.25], [-4.52, -6.62, 13.71], [-0.34, 0.0, 14.31], [-2.71, -9.09, 14.91], [-1.32, -7.68, 15.37], [-2.22, -10.3, 16.47], [-1.81, -6.47, 16.93], [-3.06, -7.86, 17.53], [-1.81, -9.24, 18.14], [-2.22, -5.42, 18.6], [-1.32, -8.04, 19.7], [-2.71, -6.62, 20.16], [-2.15, 0.0, 20.76], [-0.9, -9.09, 21.36], [-3.13, -7.68, 21.82], [-0.41, -10.3, 22.92], [-3.64, -6.47, 23.39], [-1.28, -7.86, 24.25], [-3.58, -9.32, 24.63], [-4.13, -5.51, 25.19], [-3.34, -8.56, 26.46], [-5.44, -6.93, 25.99], [-6.52, -0.53, 28.15], [-1.56, -9.98, 27.53], [-0.48, -8.5, 28.83], [-4.63, -7.85, 6.84], [-6.01, -6.54, 7.31], [-5.64, -10.45, 7.58], [-4.45, -9.04, 8.4], [-6.67, -7.7, 8.98], [-4.04, -10.3, 9.99], [-0.0, -6.48, 10.48], [-4.88, -7.86, 11.1], [-0.02, -9.26, 11.69], [-0.41, -5.42, 12.15], [-6.75, -8.04, 13.25], [-0.9, -6.62, 13.71], [-3.96, 0.0, 14.31], [-6.33, -9.09, 14.91], [-4.94, -7.68, 15.37], [-5.84, -10.3, 16.47], [-5.43, -6.47, 16.93], [-6.68, -7.86, 17.53], [-5.43, -9.24, 18.14], [-5.84, -5.42, 18.6], [-4.94, -8.04, 19.7], [-6.33, -6.62, 20.16], [-5.77, 0.0, 20.76], [-4.52, -9.09, 21.36], [-6.75, -7.68, 21.82], [-4.03, -10.3, 22.92], [-0.05, -6.46, 23.42], [-4.9, -7.85, 24.2], [-7.18, -9.3, 24.62], [-0.49, -5.45, 25.22], [-6.69, -8.46, 26.38], [-1.76, -7.12, 26.31], [-3.53, -0.82, 27.7], [-5.02, -9.67, 27.28], [-3.95, -8.75, 29.08], [-6.08, -10.3, 50.76], [-2.43, -10.35, 50.67], [-4.26, -9.36, 49.92], [-0.63, -9.35, 50.04], [-0.67, -7.65, 48.67], [-6.06, -0.94, 48.75], [-6.1, -6.25, 48.67], [-0.63, -2.37, 48.57], [-4.37, -8.89, 46.79], [-0.6, -8.9, 46.75], [-6.06, -10.3, 46.76], [-2.46, -10.22, 46.75], [-0.64, -2.35, 44.89], [-0.64, -7.66, 44.87], [-6.04, -1.03, 44.85], [-6.18, -6.29, 44.83], [-2.45, -10.26, 43.04], [-4.25, -8.9, 43.02], [-0.63, -8.9, 42.98], [-6.07, -10.25, 42.97], [-6.18, -1.05, 41.18], [-6.04, -6.27, 41.15], [-0.64, -2.43, 41.14], [-0.65, -7.59, 41.12], [-6.08, -10.21, 39.27], [-2.45, -10.28, 39.25], [-4.23, -8.88, 39.23], [-0.75, -8.91, 39.21], [-0.64, -7.64, 37.42], [-6.06, -1.04, 37.41], [-6.06, -6.28, 37.36], [-0.64, -2.39, 37.35], [-4.37, -8.91, 35.56], [-0.61, -8.88, 35.53], [-6.08, -10.29, 35.52], [-2.46, -10.21, 35.5], [-0.63, -2.3, 33.7], [-0.68, -7.66, 33.65], [-6.05, -0.89, 33.5], [-6.2, -6.31, 33.59], [-2.44, -10.36, 31.69], [-4.25, -9.01, 31.94], [-0.65, -8.97, 31.84], [-6.09, -10.31, 31.53], [-6.21, -1.2, 29.71], [-5.86, -6.04, 29.62], [-0.8, -2.67, 29.94], [-0.44, -7.6, 30.06], [-2.46, -5.06, 50.76], [-6.05, -5.11, 50.67], [-0.64, -4.12, 49.92], [-4.25, -4.11, 50.04], [-4.29, -2.42, 48.67], [-2.44, -6.18, 48.75], [-2.48, -1.01, 48.67], [-4.25, -7.61, 48.57], [-0.75, -3.65, 46.79], [-4.22, -3.66, 46.75], [-2.44, -5.06, 46.76], [-6.09, -4.98, 46.75], [-4.27, -7.59, 44.89], [-4.26, -2.43, 44.87], [-2.41, -6.26, 44.85], [-2.56, -1.05, 44.83], [-6.07, -5.02, 43.04], [-0.63, -3.66, 43.02], [-4.25, -3.66, 42.98], [-2.45, -5.01, 42.97], [-2.56, -6.29, 41.18], [-2.42, -1.03, 41.15], [-4.27, -7.67, 41.14], [-4.27, -2.35, 41.12], [-2.45, -4.97, 39.27], [-6.07, -5.04, 39.25], [-0.6, -3.65, 39.23], [-4.37, -3.67, 39.21], [-4.26, -2.4, 37.42], [-2.44, -6.28, 37.41], [-2.44, -1.04, 37.36], [-4.26, -7.63, 37.35], [-0.75, -3.67, 35.56], [-4.23, -3.65, 35.53], [-2.46, -5.05, 35.52], [-6.08, -4.97, 35.5], [-4.27, -7.59, 33.67], [-4.3, -2.32, 33.74], [-2.43, -6.23, 33.58], [-2.55, -1.01, 33.55], [-6.09, -5.06, 31.79], [-0.68, -3.69, 31.98], [-4.28, -3.69, 32.03], [-2.48, -5.0, 31.71], [-2.34, -6.29, 29.85], [-2.56, -1.79, 28.93], [-4.2, -7.66, 30.12], [-4.39, -2.74, 30.02]], "relaxed_positions_A": [[-2.82, -2.61, 6.84], [-4.2, -1.3, 7.31], [-3.83, -5.21, 7.58], [-2.63, -3.8, 8.4], [-4.86, -2.46, 8.98], [-2.23, -5.06, 9.99], [-5.43, -1.25, 10.48], [-3.07, -2.62, 11.1], [-5.45, -4.02, 11.69], [-5.84, -0.18, 12.15], [-4.94, -2.8, 13.25], [-6.33, -1.38, 13.71], [-2.15, -5.24, 14.31], [-4.52, -3.86, 14.91], [-3.13, -2.44, 15.37], [-4.03, -5.06, 16.47], [-3.62, -1.24, 16.93], [-4.87, -2.62, 17.53], [-3.62, -4.0, 18.14], [-4.03, -0.18, 18.6], [-3.13, -2.8, 19.7], [-4.52, -1.38, 20.16], [-3.96, -5.24, 20.76], [-2.71, -3.86, 21.36], [-4.94, -2.44, 21.82], [-2.22, -5.06, 22.92], [-5.46, -1.22, 23.37], [-3.12, -2.6, 24.08], [-5.44, -4.03, 24.58], [-5.87, -0.26, 25.1], [-4.97, -3.1, 26.33], [-7.2, -1.68, 26.24], [-2.32, -5.88, 28.15], [-3.69, -4.51, 27.27], [-0.22, -4.04, 29.23], [-6.44, -2.61, 6.84], [-0.58, -1.3, 7.31], [-0.21, -5.21, 7.58], [-6.26, -3.8, 8.4], [-1.24, -2.46, 8.98], [-5.85, -5.06, 9.99], [-1.81, -1.25, 10.48], [-6.69, -2.62, 11.1], [-1.83, -4.02, 11.69], [-2.22, -0.18, 12.15], [-1.32, -2.8, 13.25], [-2.71, -1.38, 13.71], [-5.77, -5.24, 14.31], [-0.9, -3.86, 14.91], [-6.75, -2.44, 15.37], [-0.41, -5.06, 16.47], [-7.24, -1.24, 16.93], [-1.25, -2.62, 17.53], [-7.24, -4.0, 18.14], [-0.41, -0.18, 18.6], [-6.75, -2.8, 19.7], [-0.9, -1.38, 20.16], [-0.34, -5.24, 20.76], [-6.33, -3.86, 21.36], [-1.32, -2.44, 21.82], [-5.84, -5.06, 22.92], [-1.8, -1.22, 23.37], [-6.71, -2.6, 24.09], [-1.83, -4.05, 24.63], [-2.23, -0.28, 25.15], [-1.48, -3.23, 26.48], [-3.54, -1.71, 25.9], [-6.0, -6.03, 27.8], [-0.1, -4.61, 27.18], [-4.59, -4.0, 29.23], [-1.01, -7.85, 6.84], [-2.39, -6.54, 7.31], [-2.02, -10.45, 7.58], [-0.82, -9.04, 8.4], [-3.05, -7.7, 8.98], [-0.42, -10.3, 9.99], [-3.62, -6.48, 10.48], [-1.26, -7.86, 11.1], [-3.64, -9.26, 11.69], [-4.03, -5.42, 12.15], [-3.13, -8.04, 13.25], [-4.52, -6.62, 13.71], [-0.34, 0.0, 14.31], [-2.71, -9.09, 14.91], [-1.32, -7.68, 15.37], [-2.22, -10.3, 16.47], [-1.81, -6.47, 16.93], [-3.06, -7.86, 17.53], [-1.81, -9.24, 18.14], [-2.22, -5.42, 18.6], [-1.32, -8.04, 19.7], [-2.71, -6.62, 20.16], [-2.15, 0.0, 20.76], [-0.9, -9.09, 21.36], [-3.13, -7.68, 21.82], [-0.41, -10.3, 22.92], [-3.62, -6.47, 23.41], [-1.28, -7.86, 24.29], [-3.59, -9.33, 24.63], [-4.13, -5.49, 25.19], [-3.33, -8.59, 26.46], [-5.44, -6.94, 26.02], [-6.53, -0.52, 28.16], [-1.57, -9.98, 27.53], [-0.45, -8.52, 28.84], [-4.63, -7.85, 6.84], [-6.01, -6.54, 7.31], [-5.64, -10.45, 7.58], [-4.45, -9.04, 8.4], [-6.67, -7.7, 8.98], [-4.04, -10.3, 9.99], [-0.0, -6.48, 10.48], [-4.88, -7.86, 11.1], [-0.02, -9.26, 11.69], [-0.41, -5.42, 12.15], [-6.75, -8.04, 13.25], [-0.9, -6.62, 13.71], [-3.96, 0.0, 14.31], [-6.33, -9.09, 14.91], [-4.94, -7.68, 15.37], [-5.84, -10.3, 16.47], [-5.43, -6.47, 16.93], [-6.68, -7.86, 17.53], [-5.43, -9.24, 18.14], [-5.84, -5.42, 18.6], [-4.94, -8.04, 19.7], [-6.33, -6.62, 20.16], [-5.77, 0.0, 20.76], [-4.52, -9.09, 21.36], [-6.75, -7.68, 21.82], [-4.03, -10.3, 22.92], [-0.03, -6.47, 23.43], [-4.88, -7.85, 24.2], [-7.2, -9.32, 24.64], [-0.52, -5.49, 25.23], [-6.7, -8.5, 26.39], [-1.81, -7.09, 26.28], [-3.58, -0.89, 27.73], [-5.02, -9.69, 27.3], [-3.95, -8.8, 29.12], [-6.1, -10.3, 50.79], [-2.44, -10.35, 50.7], [-4.28, -9.37, 49.95], [-0.64, -9.35, 50.07], [-0.68, -7.66, 48.7], [-6.08, -0.94, 48.78], [-6.12, -6.25, 48.7], [-0.64, -2.37, 48.6], [-4.38, -8.9, 46.82], [-0.61, -8.9, 46.78], [-6.07, -10.3, 46.79], [-2.48, -10.22, 46.77], [-0.66, -2.36, 44.91], [-0.66, -7.67, 44.89], [-6.05, -1.03, 44.88], [-6.19, -6.29, 44.86], [-2.46, -10.26, 43.06], [-4.26, -8.91, 43.05], [-0.64, -8.91, 43.01], [-6.08, -10.26, 43.0], [-6.19, -1.05, 41.2], [-6.05, -6.27, 41.18], [-0.66, -2.43, 41.17], [-0.66, -7.59, 41.15], [-6.09, -10.21, 39.3], [-2.47, -10.29, 39.28], [-4.24, -8.89, 39.26], [-0.76, -8.91, 39.24], [-0.65, -7.64, 37.45], [-6.07, -1.05, 37.43], [-6.08, -6.29, 37.39], [-0.65, -2.4, 37.38], [-4.38, -8.91, 35.59], [-0.62, -8.89, 35.56], [-6.09, -10.29, 35.55], [-2.47, -10.21, 35.53], [-0.63, -2.31, 33.72], [-0.69, -7.68, 33.67], [-6.06, -0.92, 33.54], [-6.21, -6.31, 33.61], [-2.45, -10.37, 31.7], [-4.27, -9.02, 31.94], [-0.65, -8.98, 31.84], [-6.09, -10.35, 31.54], [-6.18, -1.21, 29.7], [-5.91, -6.03, 29.67], [-0.74, -2.71, 29.93], [-0.45, -7.6, 30.06], [-2.47, -5.06, 50.79], [-6.06, -5.11, 50.7], [-0.66, -4.13, 49.95], [-4.26, -4.12, 50.07], [-4.3, -2.42, 48.7], [-2.45, -6.18, 48.78], [-2.5, -1.02, 48.7], [-4.26, -7.61, 48.6], [-0.76, -3.66, 46.82], [-4.23, -3.66, 46.78], [-2.45, -5.06, 46.79], [-6.1, -4.99, 46.77], [-4.28, -7.6, 44.91], [-4.28, -2.43, 44.89], [-2.43, -6.27, 44.88], [-2.57, -1.05, 44.86], [-6.08, -5.02, 43.06], [-0.64, -3.67, 43.05], [-4.26, -3.67, 43.01], [-2.46, -5.02, 43.0], [-2.57, -6.29, 41.2], [-2.43, -1.03, 41.18], [-4.28, -7.67, 41.17], [-4.28, -2.35, 41.15], [-2.47, -4.98, 39.3], [-6.09, -5.05, 39.28], [-0.62, -3.65, 39.26], [-4.38, -3.67, 39.24], [-4.27, -2.4, 37.45], [-2.45, -6.29, 37.43], [-2.45, -1.05, 37.39], [-4.27, -7.64, 37.38], [-0.76, -3.67, 35.59], [-4.24, -3.65, 35.56], [-2.47, -5.05, 35.55], [-6.09, -4.97, 35.53], [-4.27, -7.61, 33.69], [-4.31, -2.34, 33.76], [-2.43, -6.25, 33.61], [-2.56, -1.0, 33.57], [-6.07, -5.04, 31.81], [-0.69, -3.69, 32.0], [-4.25, -3.69, 32.04], [-2.47, -5.04, 31.7], [-2.36, -6.31, 29.83], [-2.44, -1.79, 28.84], [-4.21, -7.65, 30.12], [-4.32, -2.69, 30.02]], "largest_force_eV_per_A": 0.026}, "notes_on_the_results": {"warnings": ["The slab of Ag₂O₃ carries a field, by which its levels are put 0.28 eV lower at the interface than in its middle. The values are less sure for that.", "The joined cell has next to no gap in r²SCAN, so the offsets depend on how the states there are filled.", "The joined cell has rearranged, moving an atom of O in Ag₂O₃ by 3.5 Å and an atom of Cu in Cu₂GeS₃ by 1.3 Å, and another search could end elsewhere.", "The crystals have begun to react or mix, and the values include that. These atoms have lost at least half of their shortest bonds to their own crystal, and are bonded to the other: 4 O of Ag₂O₃ (from Ag to S)."]}, "run_times": ["structure search with the learned potential PET-MAD and D3 (236 atoms): 507 s on 16 vCPUs (Intel Xeon).", "r²SCAN+rVV10 potentials and edges of a bulk crystal in our DFT code, 2 runs (10 to 12 atoms): 10 to 20 s each on 16 vCPUs (AMD EPYC, Intel Xeon).", "HSE06 band edges of a bulk crystal in our DFT code, 2 runs (10 to 12 atoms): 29 to 51 s each on 16 vCPUs (AMD EPYC, Intel Xeon).", "r²SCAN+rVV10 relaxation of a slab in our DFT code, 3 runs (96 to 236 atoms): 100 to 1,765 s each on 16 vCPUs (Intel Xeon).", "r²SCAN+rVV10 single point of a slab in our DFT code, 3 runs (96 to 236 atoms): 81 to 1,048 s each on 16 vCPUs (Intel Xeon)."]}